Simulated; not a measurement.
{"formula": "CaAu4Zn9", "space_group": "I4/mcm", "property": "Bader charges", "method": {"name": "r²SCAN, with Bader's analysis of the density", "program": "our DFT code", "known_error": "In our tests on over 100 crystals, our DFT code's and VASP's mean charges of an element differed by 0.01 e in the median, and by about 0.3 e at most, in perchlorates, where our DFT code's match a calculation with all the electrons."}, "notes": ["Sites are numbered by element in the order of the structure's list, and are given only where an element's atoms differ by 0.05 e or more.", "A Bader charge is not an oxidation state: in a salt it's usually smaller, and in an alloy it also counts how the atoms share the space.", "Our own script averages the atoms' charges, and gives any maximum of the density on a bond between two like atoms of a non-metal or metalloid to those atoms.", "Electrons between the atoms, as in an electride, count as an atom's unless the density has a maximum there.", "The values leave out spin–orbit coupling."], "structure": {"cell": {"a": 8.627, "c": 12.642}, "sites": [["Ca", "4a", 0, 0, 0.25], ["Au", "16l", 0.1779, 0.6779, 0.1234], ["Zn", "4d", 0, 0.5, 0], ["Zn", "16k", 0.0653, 0.1986, 0], ["Zn", "16l", 0.1193, 0.6193, 0.3198]], "relaxed_in": "r²SCAN", "starting_structure": "a guess, made by putting other elements into another crystal's structure, and relaxing or resizing it with learned potentials"}, "values": {"mean_charges_e": {"Ca": 1.51, "Au": -0.97, "Zn": 0.26}, "charges_of_unlike_sites_e": {"Zn1": 0.24, "Zn2": 0.2, "Zn3": 0.33}, "mean_basin_volumes_Å3": {"Ca": 15.7, "Au": 23.7, "Zn": 13.9}}, "ground_state": {"method": "r²SCAN", "program": "our DFT code", "energy_above_hull_meV_per_atom": 0, "magnetic_order": "none"}, "run_times": {"this_property": ["Our DFT code, r²SCAN single point with Bader charges (28 atoms, 200 k-points): 36 s on 16 vCPUs (Intel Xeon)."]}}